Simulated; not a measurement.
{"formula": "Sc3PtZn3Si2", "space_group": "P-62m", "property": "plasma frequency and Fermi velocity", "method": {"name": "r²SCAN", "program": "The DFT code and BoltzTraP2 26.3.1", "known_error": "In our tests on 28 metals, its plasma frequencies missed the measured ones by 13% in the median and were mostly too high, most of all in the magnets Fe and FeSn, at 1.7 and 2.6 times the measured."}, "notes": ["BoltzTraP2 interpolated the bands from 288 irreducible k-points. The sums over the Fermi surface are at 300 K, without spin–orbit coupling. The plasma frequency is Drude's, unscreened. All electrons are taken to have one mean free path λ, which isn't calculated. Correlations that make electrons heavier are left out."], "values": {"plasma_frequency_eV": 2.9, "rms_fermi_velocity_1e5_m_per_s": 3.63, "resistivity_times_mean_free_path_1e-16_ohm_m2": 23.8, "lowest_plasma_frequency_eV": 2.73, "highest_plasma_frequency_eV": 3.2, "resistivity_times_mean_free_path_along_best_axis_1e-16_ohm_m2": 19.4, "resistivity_times_mean_free_path_along_worst_axis_1e-16_ohm_m2": 26.9}, "structure": {"cell": {"a": 6.561, "c": 4.056}, "sites": [["Sc", "3f", 0.4181, 0, 0], ["Pt", "1a", 0, 0, 0], ["Zn", "3g", 0.752, 0, 0.5], ["Si", "2d", "1/3", "2/3", 0.5]], "relaxed_in": "r²SCAN", "starting_structure": "a guess, made by putting other elements into another crystal's structure, and relaxing or resizing it with learned potentials"}, "ground_state": {"method": "r²SCAN", "program": "dft", "energy_above_hull_meV_per_atom": 0, "magnetic_order": "none"}, "notes_on_the_results": {"notes": ["The plasma frequency is 2.73 eV in the ab plane and 3.20 along c, with a root mean square of 2.90. On their own k-mesh, these sums have 0.41 states per eV and atom at the Fermi level.", "The resistivity times λ is 26.9 × 10⁻¹⁶ Ω m² in the ab plane and 19.4 along c, with a harmonic mean of 23.8."]}, "run_times": {"this_property": ["r²SCAN single point with band energies, 2 runs (9 atoms, 360 k-points): 19 s (bands at 56 k-points) and 26 s (bands at 126 k-points) on 4 vCPUs (AMD EPYC).", "r²SCAN single point with band energies, 3 runs (9 atoms, 360 k-points): from 14 s (bands at 288 k-points) to 29 s (bands at 320 k-points) on 16 vCPUs (AMD EPYC), summing to 60 s.", "BoltzTraP2, band interpolation and Boltzmann transport, 3 runs (9 atoms, 5 bands): from 4 s (56 irreducible k-points) to 6 s (288 irreducible k-points) on 4 vCPUs (AMD EPYC), summing to 15 s.", "Together these used 20 vCPU-minutes."]}}